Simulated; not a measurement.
{"title": "Ordered monolayers of R–SH (R = 12,12,12-trifluorododecyl) on bare AlN(10-10)", "method": "Plane-wave PAW DFT in VASP 6.6.1, at 0 K with no vibrations. rev-vdW-DF2 relaxed the structures, and r²SCAN+rVV10, optB88-vdW and BEEF-vdW are single points on those. The three vdW-DFs use VASP's recommended PAW datasets at 500 eV, and r²SCAN+rVV10 harder ones at 600 eV. The single points have real-space projectors, a dipole correction and on a metal a finer mesh of k-points than the relaxations. Smearing is Gaussian, of 0.15 eV on a metal and otherwise 0.03, and energies are extrapolated to none. At each density, rigid molecules with extended chains were packed from random starts, the learned potential PET-MAD-S with D3 relaxed and varied the best of those, and DFT relaxed the lowest few. The free molecule is the lowest of up to four conformers, with its chain extended. A second search on the potential began from the lowest arrangements of the heads and their protons that it had found with ethyl tails.", "known_errors": "This kind of calculation missed our marks against measured monolayers, each of which was compared at its measured density, or else at the one with the lowest energy per molecule. For 33 layers the change of work function was off by 0.5 to 0.6 eV (69 to 87%, by the functional), mostly too negative, which is about as poor as guessing one value. Only 8 of those were measured from a clean face, and there rev-vdW-DF2 was off by 0.4 eV (56%). The tilts of 22 were off by 23° (109%), mostly too large. The thicknesses of 13 were off by 18%, and the densities of 18 by 19%, both mostly too small. The energies are unchecked. A second, harder search of 55 random layers found a packing over 0.1 eV lower for 3 of them, by up to 0.3 eV (16%). It moved their changes of work function, which depend strongly on the packing, by about 0.14 eV (12%) on average, and by up to 1.6 eV. Finer k-points moved 16 layers' energies by at most 0.02 eV (0.3% on average). The layer is a perfect crystal with at most three molecules in its cell, on a flat face. So small a cell can space the heads unevenly, which overstates a layer's crowding. A real layer has disordered chains, domains and pinholes, and may rebuild the face, as thiolates do on Cu, Ag and Au by binding adatoms. The search started from the stated form of the head, with acidic protons free to move, so another form may be lower. No barrier to forming the layer, or to its falling apart, was calculated. The energies leave out the entropy that a gas loses on binding, and any solvent, so they don't by themselves say which density forms. ", "face": {"name": "bare AlN(10-10)", "made": "The slab was cut from the bulk crystal, with 4 bilayers and a bare, relaxed back. The lowest 2 are held. It keeps the lattice constants of r²SCAN+rVV10, and was relaxed again in each layer's own cell."}, "molecule": {"formula": "C₁₂H₂₃F₃S", "smiles": "SCCCCCCCCCCCC(F)(F)F", "R": "12,12,12-trifluorododecyl"}, "equation": "R–SH → RS* + H*", "notation": "* marks what is on the face, and a negative energy is downhill from the clean face and the gas. The H* is on one of the face's anions. A tilt is from the face's normal, and the thickness runs from the clean face's highest atom to each molecule's highest, both other than H, and is averaged over the cell's molecules. The change of work function is that of the vacuum level over the face, against that under the slab. It leaves out band bending.", "layers": [{"molecules_per_nm²": 4.32, "area_per_molecule_Å²": 23.2, "molecules_in_the_cell": 2, "k_points": "2×3", "energy_of_the_equation_per_molecule_eV": {"rev-vdW-DF2": -3.91, "r²SCAN+rVV10": -4.12, "optB88-vdW": -4.4, "BEEF-vdW": -3.48}, "energy_per_area_in_rev-vdW-DF2_eV_per_nm²": -16.9, "change_of_work_function_eV": {"rev-vdW-DF2": 1.39, "r²SCAN+rVV10": 1.46, "optB88-vdW": 1.41, "BEEF-vdW": 1.53}, "tilt_of_each_tail_degrees": [41, 41], "thickness_Å": 14.6, "gauche_bonds_within_the_cell's_tails": 0, "each_molecule's_bonds_to_the_face_Å": ["S–Al 2.26", "S–Al 2.47, S–Al 2.47"], "packings_relaxed_with_the_potential": 436, "DFT's_other_packings_above_it_eV_per_molecule": [0.06, 0.2]}, {"molecules_per_nm²": 3.24, "area_per_molecule_Å²": 30.9, "molecules_in_the_cell": 1, "k_points": "3×3", "energy_of_the_equation_per_molecule_eV": {"rev-vdW-DF2": -3.99, "r²SCAN+rVV10": -4.13, "optB88-vdW": -4.43, "BEEF-vdW": -3.68}, "energy_per_area_in_rev-vdW-DF2_eV_per_nm²": -12.9, "change_of_work_function_eV": {"rev-vdW-DF2": -0.02, "r²SCAN+rVV10": 0.02, "optB88-vdW": -0.01, "BEEF-vdW": 0.08}, "tilt_of_each_tail_degrees": [52], "thickness_Å": 12.5, "gauche_bonds_within_the_cell's_tails": 0, "each_molecule's_bonds_to_the_face_Å": ["S–Al 2.48, S–Al 2.48"], "packings_relaxed_with_the_potential": 212, "DFT's_other_packings_above_it_eV_per_molecule": [0.03, 0.19]}, {"molecules_per_nm²": 2.59, "area_per_molecule_Å²": 38.6, "molecules_in_the_cell": 2, "k_points": "2×2", "energy_of_the_equation_per_molecule_eV": {"rev-vdW-DF2": -3.95, "r²SCAN+rVV10": -4.12, "optB88-vdW": -4.38, "BEEF-vdW": -3.63}, "energy_per_area_in_rev-vdW-DF2_eV_per_nm²": -10.2, "change_of_work_function_eV": {"rev-vdW-DF2": -0.05, "r²SCAN+rVV10": -0.01, "optB88-vdW": -0.04, "BEEF-vdW": 0.03}, "tilt_of_each_tail_degrees": [61, 62], "thickness_Å": 10.4, "gauche_bonds_within_the_cell's_tails": 0, "each_molecule's_bonds_to_the_face_Å": ["S–Al 2.43, S–Al 2.51", "S–Al 2.45, S–Al 2.50"], "packings_relaxed_with_the_potential": 454, "DFT's_other_packings_above_it_eV_per_molecule": [0.09, 0.16]}], "between_the_densities": {"molecules_per_nm²_with_the_lowest_energy_per_molecule": {"rev-vdW-DF2": 3.24, "r²SCAN+rVV10": 3.24, "optB88-vdW": 3.24, "BEEF-vdW": 3.24}, "one_density_is_within_0.05_eV_of_the_lowest_in_every_method": true, "energy_of_each_added_molecule_eV": {"from 2.59 to 3.24 per nm²": {"rev-vdW-DF2": -4.2, "r²SCAN+rVV10": -4.2, "optB88-vdW": -4.6, "BEEF-vdW": -3.9}, "from 3.24 to 4.32 per nm²": {"rev-vdW-DF2": -3.7, "r²SCAN+rVV10": -4.1, "optB88-vdW": -4.3, "BEEF-vdW": -2.9}}, "note": "An added molecule's energy is a small difference between two layers, which magnifies their errors several times."}, "structure_of_one_layer": {"molecules_per_nm²": 4.32, "cell_Å": [[-7.818, 1.462, 0.0], [-0.395, -5.849, 0.0], [0.0, 0.0, 48.0]], "atoms_Å": ["Al -1.43 -0.61 1.20 held", "N -2.65 -4.92 1.00 held", "Al -1.56 -3.67 1.76 held", "N -2.45 -2.00 1.84 held", "Al -0.40 -5.83 3.68 held", "N -1.29 -4.17 3.64 held", "Al -0.20 -2.92 4.51 held", "N -1.09 -1.24 4.53 held", "Al -6.85 -3.64 6.35", "N -7.74 -1.97 6.36", "Al -1.58 -3.66 7.25", "N -2.45 -1.98 7.22", "Al -7.83 1.48 9.06", "N -1.31 -4.18 9.10", "Al -0.23 -2.92 9.99", "N -3.83 -2.69 9.89", "Al -6.91 -3.54 1.20 held", "N -7.73 -1.99 1.00 held", "Al -6.64 -0.75 1.76 held", "N -7.53 0.93 1.84 held", "Al -5.49 -2.90 3.68 held", "N -6.37 -1.24 3.64 held", "Al -5.28 0.00 4.51 held", "N -6.57 -4.17 4.53 held", "Al -4.11 -2.18 6.35", "N -5.02 -0.51 6.33", "Al -6.64 -0.73 7.27", "N -7.54 0.95 7.27", "Al -5.43 -2.88 9.07", "N -6.37 -1.22 9.13", "Al -5.17 0.02 9.95", "N -1.10 -1.25 9.91", "Al -4.17 -2.07 1.20 held", "N -4.99 -0.53 1.00 held", "Al -3.90 0.72 1.76 held", "N -5.19 -3.46 1.84 held", "Al -2.75 -1.44 3.68 held", "N -3.64 0.22 3.64 held", "Al -2.94 -4.38 4.51 held", "N -3.83 -2.71 4.53 held", "Al -1.37 -0.72 6.34", "N -2.65 -4.89 6.32", "Al -4.31 -5.09 7.19", "N -5.22 -3.42 7.24", "Al -2.78 -1.48 9.02", "N -3.62 0.21 8.93", "Al -3.05 -4.33 9.91", "N -6.54 -4.20 9.93", "S -0.19 -3.62 12.15", "C -0.04 -2.07 13.14", "C -1.27 -1.85 14.02", "C -1.14 -0.61 14.90", "C -2.32 -0.44 15.85", "C -2.19 0.78 16.76", "C -3.36 0.97 17.72", "C -3.18 2.17 18.65", "C -4.33 2.37 19.63", "C -4.10 3.55 20.58", "C -5.22 3.74 21.60", "C -4.87 4.81 22.64", "C -5.94 5.02 23.67", "F -5.63 6.01 24.55", "F -7.15 5.38 23.09", "F -6.20 3.89 24.40", "H 0.11 -1.21 12.47", "H 0.87 -2.16 13.75", "H -1.42 -2.75 14.65", "H -2.17 -1.76 13.38", "H -0.20 -0.67 15.49", "H -1.04 0.28 14.26", "H -3.26 -0.37 15.26", "H -2.43 -1.35 16.47", "H -2.09 1.69 16.13", "H -1.25 0.71 17.33", "H -4.30 1.07 17.15", "H -3.47 0.05 18.34", "H -2.23 2.06 19.21", "H -3.06 3.09 18.04", "H -5.28 2.52 19.08", "H -4.47 1.45 20.23", "H -3.97 4.48 19.99", "H -3.14 3.39 21.12", "H -6.15 4.02 21.08", "H -5.42 2.79 22.12", "H -3.95 4.54 23.19", "H -4.68 5.79 22.16", "S -4.03 -5.50 11.86", "C -4.29 -4.02 12.93", "C -5.39 -4.11 13.98", "C -5.30 -2.87 14.88", "C -6.47 -2.71 15.85", "C -6.31 -1.48 16.75", "C -7.48 -1.27 17.72", "C -7.28 -0.06 18.63", "C -8.43 0.17 19.61", "C -8.19 1.35 20.55", "C -9.31 1.56 21.57", "C -8.94 2.64 22.58", "C -9.99 2.86 23.64", "F -9.67 3.87 24.49", "F -11.21 3.20 23.08", "F -10.22 1.74 24.39", "H -4.45 -3.15 12.26", "H -3.31 -3.88 13.41", "H -5.28 -5.02 14.58", "H -6.38 -4.14 13.49", "H -4.35 -2.89 15.44", "H -5.24 -1.97 14.23", "H -7.42 -2.64 15.28", "H -6.56 -3.61 16.48", "H -6.19 -0.58 16.12", "H -5.37 -1.57 17.33", "H -8.42 -1.15 17.14", "H -7.61 -2.18 18.34", "H -6.34 -0.18 19.20", "H -7.15 0.85 18.01", "H -9.37 0.32 19.05", "H -8.58 -0.75 20.22", "H -8.04 2.27 19.95", "H -7.23 1.18 21.09", "H -10.24 1.84 21.04", "H -9.51 0.62 22.10", "H -8.01 2.38 23.12", "H -8.77 3.62 22.09", "H -1.35 -0.96 10.87", "H -6.66 -3.84 10.89"]}, "run_times": ["rev-vdW-DF2 relaxation of a molecule in VASP, with the learned potential PET-MAD-S choosing the steps, 2 runs (39 atoms): 361 to 436 s each on 32 vCPUs (AMD EPYC).", "single points of a molecule in VASP, in rev-vdW-DF2, optB88-vdW, BEEF-vdW (39 atoms): 687 s on 32 vCPUs (AMD EPYC).", "single points of a molecule in VASP, in r²SCAN+rVV10 (39 atoms): 349 s on 32 vCPUs (AMD EPYC).", "search over packings with the learned potential PET-MAD-S and D3, 12 runs (66 to 158 atoms): 294 to 1,827 s each on 32 vCPUs (AMD EPYC, Intel Xeon).", "rev-vdW-DF2 relaxation in VASP, with the learned potential PET-MAD-S choosing the steps, 12 runs (71 to 158 atoms): 280 to 2,335 s each on 32 vCPUs (AMD EPYC, Intel Xeon).", "rev-vdW-DF2 relaxation in VASP, with the learned potential PET-MAD-S choosing the steps, 6 runs (32 to 48 atoms): 266 to 654 s each on 16 vCPUs (AMD EPYC, Intel Xeon).", "single points in VASP, in rev-vdW-DF2, optB88-vdW, BEEF-vdW, 4 runs (71 to 158 atoms): 264 to 1,554 s each on 32 vCPUs (AMD EPYC).", "single points in VASP, in r²SCAN+rVV10, 6 runs (32 to 158 atoms): 329 to 1,801 s each on 32 vCPUs (AMD EPYC, Intel Xeon).", "single points in VASP, in rev-vdW-DF2, with spin, 3 runs (71 to 158 atoms): 240 to 1,096 s each on 32 vCPUs (AMD EPYC).", "single points in VASP, in rev-vdW-DF2, optB88-vdW, BEEF-vdW, 2 runs (32 to 48 atoms): 349 to 635 s each on 16 vCPUs (AMD EPYC).", "search over packings with the learned potential PET-MAD-S and D3, 6 runs (41 to 71 atoms): 119 to 344 s each on 16 vCPUs (AMD EPYC, Intel Xeon)."]}